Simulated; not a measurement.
{"film": "amorphous In–Ga–Zn oxide (In:Ga:Zn = 3:1:1)", "defect": "an added O₂ molecule", "method": "Plane-wave PAW DFT in our DFT code, at the one k-point (¼, ¼, ¼) and at the film's own fixed lattice. r²SCAN found the structures, with the middle of a smooth cutoff at 330 eV in the searches and then at 540 eV. HSE06, DD-PBE0 and HISS are single points at those structures, at 510 eV. DD-PBE0 has 1/ε∞ = 0.26 of exact exchange, by the film's calculated ε∞, and HISS is a double range-separated hybrid. An even number of electrons was relaxed without spin, and then tested for a lower magnetic state in r²SCAN, but not in the hybrids. \"HSE06, relaxed\" is no single point, but has each structure converged again in HSE06. At each charge DFT relaxed starting structures about the site. Where a first round of those gave a form of the wanted sort, with an even number of electrons, a learned potential proposed more. The lowest form of that sort was taken, which needn't be the lowest in the cell. Where hops were searched, it then settled, step by step, into any lower minimum that it reaches with its charge kept, either over less than 0.2 eV or, if that minimum is no hop away, by a way no higher than its lowest hop. The film wasn't annealed about it. The two added O stay bonded: as a molecule at 0, a superoxide at −1 and a peroxide at −2. Unlike other even forms, the molecule was relaxed with spin, as a triplet, and has to keep at least 1.4 of its spin of 2 on its own atoms. Two separate added O may lie lower, and so may the charge −4, as two oxide ions. The first starts lay within about 3.5 Å of the chosen O, and were followed wherever they relaxed to. No dispersion correction was added, which would lower a molecule's energy in the film. Its turning and rattling are treated as harmonic vibrations, which is crude in a wide void. A hop moves the defect by over 1.5 Å, or changes which anions are bonded to each other. It keeps its charge all the way, and in r²SCAN has a barrier back of at least 0.15 eV. Ways on which the charge leaves for a band weren't aimed at, and don't count. A hop may only cross the void that it's in, and leaving that can take several times as much, so the lowest doesn't show how mobile it is. It starts beside its cell's widest void, so the barriers to leaving that are probably higher than those between narrower places. Only the triplet's moves to other voids were aimed at, and at most sites only to those in which the molecule has at least 1.6 of its spin. That shuts out narrow voids, and any where it shares its spin with the film's O. A way counts if it keeps 1.4 at every minimum, though it may have less at a saddle. Splitting, or bonding to the film's O as a singlet, may be easier. A hop's barrier is r²SCAN's highest saddle over the start, with no zero-point energy or correction for images. Where it has several, those within 0.1 eV of that one were tested too, and some lower ones, as where its prefactor is large. Its rate adds the waiting time over any of them that lengthens the wait by a quarter or more in some method. An untested one may still be the slowest. A rate is along that one way, and counts no time in any minimum but the start. A hop's end may fall further. A single hop may be undone, so these aren't the activation energies of diffusion. Rates are from harmonic transition-state theory with quantum modes and no thermal expansion, times Skodje and Truhlar's tunnelling factor for a parabolic barrier. A prefactor is one saddle's rate divided by exp(−barrier/kT), so it includes the zero-point energy, which the barrier leaves out. Every method's rate has r²SCAN's prefactor, in which any other mode within 15 cm⁻¹ of zero counts as 15. A hop is a site's lowest of its sort in r²SCAN, even where the defect would sooner ionise. A site has no value where none of that sort was converged, and may have none where its search suggests a lower one, so those that have one needn't be typical. Nor has it one in a method in which the hop is shallow, with a filled level at its start or a counted saddle over the conduction edge or within 0.3 eV of it. Of a site's hops that end with the same sort of bonds among anions, only the lowest counts, and none does where a lower way was left unjoined. Two sites that lead to one form and hop count once. Each quantity is over the sites that have it in all the methods shown, if there are at least four, and a method that lacks over a fifth of its sites isn't shown. Any groups are by the metals about the defect's anion at the start.", "film's_making": "The film is modelled by 8 cubic, periodic and stoichiometric cells of 168 atoms, with no surface and no hydrogen of their own. A learned potential cooled each from a melt, at 10 K/ps from 1,900 to 700 K, at no pressure. r²SCAN relaxed the cells to zero pressure, though a cube keeps a shear stress of about 1 GPa, and aged them: it put a vacancy (neutral, and +2) or a proton at each O, or a hydride beside each metal atom, relaxed, undid that and relaxed again, and kept any form that was over 0.04 eV lower with no O–O or metal–metal bond. A wider search can still find lower ones. A sputtered or ALD film isn't made so, and its structure may differ.", "known_errors": {"hops": "At 14 sites of seven such defects in two compositions, r²SCAN's search was repeated with about twice the starts and paths. Two, of F and Cl in an O's place, found lower starts and hadn't ended. Of the others' 14 lowest barriers, eight stayed within 0.05 eV, and six fell, by 3 to 23%, so a lower hop is often missed. Converged again in cells four times as large, in r²SCAN at the lower cutoff, 13 barriers moved by 0.06 eV (root mean square; 4% of their mean), and one of them by about 20%. Another, which moves 26 atoms, didn't converge there. At the same structures, 94 r²SCAN barriers, none of them O₂'s, differed in VASP by 0.05 eV (root mean square; 4% of their mean), and the oxide ion's by 9%. Against the RPA at the same structures, 131 barriers of F, Cl, N₂ and the oxide ion differed by 8% in r²SCAN, 4% in HSE06, 5% in DD-PBE0 and 14% in HISS (root mean squares, over their mean of 1.3 eV). These defects' prefactors weren't tested, and nor was the harmonic approximation."}, "lab_check": {"hops": "We know of no measured barrier or rate that is surely this defect's, so these values are unchecked."}, "density_g/cm³": 6.27, "sites": "8 in 8 cells, each an O that was chosen beside its cell's widest void", "of_which_are_in_a_lower_form_of_their_cell,_to_which_the_defect_led,_and_needn't_be_typical": 1, "sites_at_which_a_hop_was_found,_by_charge": {"0": 3}}